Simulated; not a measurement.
{"formula": "GaAl4P5", "space_group": "Imm2", "property": "a calculation that gave no result", "of": {"calculation": "a switching path"}, "method": {"name": "a switching path, for the crystal as relaxed in r²SCAN", "program": "The DFT code for the ground state"}, "notes": ["The remaining notes are on the crystal's structure and ground state.", "The gap in r²SCAN is typically 20 to 30% too narrow, by our tests."], "structure": {"cell": {"a": 3.873, "b": 19.354, "c": 5.471}, "sites": [["Ga", "2a", 0, 0, 0], ["Al", "4d", 0, 0.1998, 0.0002], ["Al", "4d", 0, 0.4002, 0], ["P", "2b", 0, 0.5, 0.7497], ["P", "4d", 0, 0.0999, 0.7497], ["P", "4d", 0, 0.3, 0.7502]], "relaxed_in": "r²SCAN", "starting_structure": "a guess, made by putting other elements into another crystal's structure, and relaxing or resizing it with learned potentials"}, "ground_state": {"method": "r²SCAN", "program": "dft", "energy_above_hull_meV_per_atom": 2, "magnetic_order": "none"}, "notes_on_the_results": {"notes": ["The polarisation would be the change from a reference, a non-polar structure halfway to the reversed crystal, and each one that DFT was given couldn't be relaxed, or changed too far as it relaxed. The search found only far references, which take a large shear, or a shift of over 1.2 Å for some atom or 0.56 Å as a root mean square. A real crystal may well not switch by so long a route. Of three far references that were found, DFT was given only the nearest two."]}, "run_times": {"this_calculation": ["The learned potential PET-OMat, screening of polarisation-switching paths (10 atoms, 3 paths): 23 s on 4 vCPUs (AMD EPYC).", "r²SCAN relaxation (10 atoms, 48 k-points, 16 steps): 24 s on 4 vCPUs (AMD EPYC).", "r²SCAN relaxation, 5 runs (10 atoms): from 6 s (288 k-points, 6 steps) to 15 s (480 k-points, 4 steps) on 16 vCPUs (AMD EPYC), summing to 61 s.", "r²SCAN single point (10 atoms, 560 k-points): 10 s on 4 vCPUs (AMD EPYC).", "Together these used 20 vCPU-minutes."]}}